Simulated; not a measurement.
{"formula": "InOAt", "space_group": "Pmmn", "property": "effective masses", "method": {"name": "r²SCAN+rVV10 without spin–orbit coupling or phonons, as the bare bands' conductivity masses, averaged over each edge's carriers at 300 K", "program": "The DFT code and BoltzTraP2 26.3.1"}, "notes": ["The layers lie in the ab plane.", "A carrier's mass is the harmonic mean over directions.", "The distance to the next band is the least at one k-point, among the states within 0.1 eV of the edge.", "Spin–orbit coupling on its heavy atoms can change the masses markedly.", "Coordinates of k are in the reciprocal axes of the conventional cell.", "The remaining notes are on the crystal's structure and ground state.", "Nearly all the compounds of At from which the hull is built are copies of like elements' compounds, so a missing competing phase is likelier than usual.", "Spin–orbit coupling, left out unless a result names it, is strong in At. In our r²SCAN tests it raised four astatides' formation energies by 0.2 eV per At atom, lowered KAtF₄'s by as much, and narrowed the astatides' gaps by up to 0.9 eV.", "The ground state's two gaps alone don't show whether spin–orbit coupling has inverted the bands.", "The gap of an oxide of Zn, Cd, In or tetravalent Sn in r²SCAN+rVV10 is often half the real one.", "With spin–orbit coupling a gap in r²SCAN+rVV10 is usually too narrow, unless the bands are inverted, so it needn't be nearer the real one than the gap without."], "caution": "Some of these results are doubtful; see the notes after them.", "structure": {"origin_choice": 2, "cell": {"a": 3.88, "b": 4.052, "c": 9.605}, "sites": [["In", "2a", 0.25, 0.25, 0.1002], ["O", "2b", 0.25, 0.75, 0.0253], ["At", "2b", 0.25, 0.75, 0.6662]], "relaxed_in": "r²SCAN+rVV10", "starting_structure": "a guess, made by putting other elements into another crystal's structure, with its cell estimated from like compounds, by learned potentials and a fit to DFT's volumes"}, "values": {"electron_mass_mₑ": 0.15, "electron_masses_by_direction_mₑ": {"along a": 0.11, "along c": 0.15, "along b": 0.2}, "electron_mass_within_layers_mₑ": 0.14, "electron_density_of_states_mass_mₑ": 0.14, "effective_density_of_conduction_states_at_300_K_per_cm3": 1.4e+18, "conduction_bottom_at": "Γ", "distance_to_the_next_conduction_band_eV": 2.29, "hole_mass_mₑ": 0.72, "hole_masses_by_direction_mₑ": {"along b": 0.27, "along a": 1.9, "along c": 47}, "hole_mass_within_layers_mₑ": 0.48, "hole_density_of_states_mass_mₑ": 2.9, "effective_density_of_valence_states_at_300_K_per_cm3": 1.2e+20, "valence_top_at": "near k = (0.41, 0, 0.5)", "distance_to_the_next_valence_band_eV": 0.0}, "ground_state": {"method": "r²SCAN+rVV10", "program": "dft", "energy_above_hull_meV_per_atom": 62, "magnetic_order": "none"}, "notes_on_the_results": {"notes": ["Spin–orbit coupling may invert these bands, which would make these masses false."], "on_the_method": {"known_error": "Spin–orbit coupling takes much of this crystal's gap, so these masses can be far off, which our tests don't cover."}}, "run_times": {"this_property": ["r²SCAN+rVV10 single point with band energies, 2 runs (6 atoms, 168 k-points): 10 s (bands at 1 k-point) and 14 s (bands at 72 k-points) on 4 vCPUs (AMD EPYC).", "r²SCAN+rVV10 single point with band energies, 5 runs (6 atoms, 168 k-points): from 5 s (bands at 257 k-points) to 19 s (bands at 226 k-points) on 16 vCPUs, summing to 42 s.", "BoltzTraP2, band interpolation and Boltzmann transport (6 atoms, 3 bands, 765 irreducible k-points): 26 s on 4 vCPUs (AMD EPYC).", "Together these used 15 vCPU-minutes."]}}